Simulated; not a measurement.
{"material": "Pm-3m ScRh₃(110) on P6₃/mmc BN(0001)", "family": "metals on semiconductors and insulators", "design": {"substrate": "BN", "film": "ScRh3", "fit": 1}, "method": "One abrupt interface between two stoichiometric slabs in vacuum, at 0 K, with the film strained to the substrate. Indices are on the axes of each space group's standard setting. Each crystal was relaxed beforehand in r²SCAN+rVV10 in VASP. The learned potential PET-MAD ranked its faces and endings, and with D3 chose the arrangement, and but for magnetic metals and some other magnets set the film's thinning and inner displacements and each slab's far face, which DFT holds as they are. r²SCAN+rVV10 in our DFT code (PAW, 480 eV, dipole correction) relaxed up to 6 Å on each side of the interface, and the same atoms of each slab alone, for up to three pairs of endings. The values are those of the pair with the highest work of separation less the cost of its two cuts, which is the potential's less what the bare slabs gain in DFT. Band edges are those of the unstrained bulk crystals in HSE06, plus any spin–orbit shift from r²SCAN in VASP, lined up by the atoms' potentials in each slab's middle, and followed to the interface along any field there.", "check_against_measurements": {"summary": "The barriers were compared with published measurements on 249 pairs, whatever face was measured and with a pair's two barriers related by its measured gap, and were 0.45 eV off for electrons and 0.53 for holes (root mean square), with the largest misses on wide gaps. Their differences between two substrates under one metal beat predicting none, though for electrons only narrowly without the gaps of over 5 eV, but those between two metals on one substrate didn't: they were 0.44 eV off against 0.38, though 70% of those measured at 0.2 eV or more had the right sign. The works were compared with those of 62 pairs, mostly from liquid drops on ceramics or glass and then raised by 28% (the median by which the solid metals' calculated surface energies exceed their liquids' measured surface tensions), and were 0.76 J/m² too high on average, most of all on nitrides, SiC and diamond, and their differences were worse than predicting none (1.04 against 0.54 J/m²). The dipole is unchecked. Where two metals' barriers were calculated to differ by 0.65 eV or more, the measured difference was typically a third of that, so a ranking of metals is the calculation's, and may not hold in real contacts. The 25 electron barriers that were calculated at 0.6 eV or less, with 1.5 eV or more for holes, were 0.5 eV too low on average. About a fifth of the library was added after this comparison: most of its magnets, ordered alloys and semimetals, every crystal of over 24 atoms, and those with Pr, Nd or a noble gas. Eleven electron barriers with those metals, seven of them Cr's, were then 0.77 eV off, or 0.43 without Cr on BN, which was 2.2 eV too low. Three more were stopped unfinished.", "properties": {"electron barrier": {"bar": "missed, with an error in a change of substrate of 0.63 eV, against a bar of 0.40 and 1.31 for predicting no change", "least_change_taken_as_resolved": "0.65 eV"}, "hole barrier": {"bar": "missed, with an error in a change of substrate of 0.80 eV, against a bar of 0.40 and 1.71 for predicting no change", "least_change_taken_as_resolved": "0.8 eV"}}, "failed": {"a barrier's change between two metals on one substrate": "an error of 0.44 eV, against a bar of 0.40 and 0.38 for predicting no change", "work of separation": "an error in a change of 1.04 J/m², against a bar of 0.45 and 0.54 for predicting no change"}}, "known_limit": "Against measurements of liquid metals on crystals with a gap, this method's works of separation did worse than predicting no change. They are those of ideal, clean faces, and can be many times the measured ones, above all on diamond, SiC and nitrides.", "warnings": ["Nothing tests how far the two crystals would react in time, or whether this interface could be grown. Other faces, endings or oxygen contents can give very different values."], "substrate": {"formula": "BN", "space_group": "P6_3/mmc", "lattice_lengths_A": [2.502, 2.502, 6.471], "face": "(0001)", "cells_in_the_ending": 1, "outer_planes_before_relaxing": "BN, BN at 3.2 Å", "on_the_relaxed_bare_face": "each element's outermost atom lies at a depth of 0.0 Å for B and 0.0 Å for N", "hse06_gap_eV": 5.52, "r2scan_rvv10_gap_without_spin_orbit_coupling_eV": 4.72, "spin_orbit_coupling_included": false, "bare_ionisation_energy_eV": 6.59, "bare_electron_affinity_eV": 1.07}, "film": {"formula": "ScRh3", "space_group": "Pm-3m", "lattice_lengths_A": [3.891, 3.891, 3.891], "face": "(110)", "cells_in_the_ending": 1, "outer_planes_before_relaxing": "Rh₂, ScRh at 1.4 Å, Rh₂ at 2.8 Å", "on_the_relaxed_bare_face": "each element's outermost atom lies at a depth of 0.0 Å for Rh and 1.3 Å for Sc", "note": "The lattice lengths are the unstrained crystal's, and the bare levels the strained film's.", "bare_work_function_eV": 4.44}, "fit": "4 cells of ScRh₃(110) on 15 of BN(0001), with [001] along [11-20], in 81.3 Å² and 260 atoms; the film is strained by −1.5% and −3.5% in the plane and +2.5% along its normal", "values": {"electron_barrier_eV": 2.32, "hole_barrier_eV": 3.2, "work_of_separation_J_per_m2": 0.87, "shortest_distance_across_A": 2.31, "interface_dipole_eV": 1.05}, "standard_errors": {}, "definitions": {"electron_barrier_eV": "The substrate's conduction edge less the Fermi level.", "hole_barrier_eV": "The Fermi level less the substrate's valence edge.", "work_of_separation_J_per_m2": "The energy to part the interface into two relaxed slabs, with the film still strained.", "shortest_distance_across_A": "The shortest distance between an atom of the substrate and one of the film.", "interface_dipole_eV": "How far joining raises the film's levels against the substrate's, from where a common vacuum level puts them."}, "search": ["the learned potential PET-MAD, with D3's dispersion, relaxed 32 placings of 2 pairs of endings, and has a work of separation of 0.87 J/m² for this one", "BN ends, before relaxing and in one cell of its face, in BN, BN at 3.2 Å", "ScRh₃ ends, before relaxing and in one cell of its face, in Rh₂, ScRh at 1.4 Å, Rh₂ at 2.8 Å"], "other_endings": ["in the same DFT with ScRh₃ ending in ScRh, Rh₂ at 1.4 Å, ScRh at 2.8 Å, which ranks 0.32 J/m² behind: electron barrier 2.00 eV, hole barrier 3.51 eV, dipole +0.78 eV and work of separation 0.55 J/m², with a bare work function of 3.86 eV for ScRh₃ and Rh–B nearest across (its joined cell's furthest atom, of B, moved 0.42 Å)"], "bonding": "shortest distance across 2.31 Å (Rh–N, the film's atom first); contacts within 1.17 times their covalent radii and 0.7 Å of both atoms' shortest: Rh–N 9.8 per nm² at 2.31–2.48 Å, Rh–B 9.8 per nm² at 2.35–2.56 Å", "structure": {"cell_A": [[-7.507, 0.0, 0.0], [3.753, -10.835, 0.0], [0.0, 0.0, 44.8]], "symbols": "B N B N B N B N B N B N B N B N B N B N B N B N B N B N B N B N B N B N B N B N B N B N B N B N B N B N B N B N B N B N B N B N B N B N B N B N B N B N B N B N B N B N B N B N B N B N B N B N B N B N B N B N B N B N B N B N B N B N B N B N B N B N B N B N B N B N B N B N B N B N B N B N B N B N B N B N B N B N B N B N B N B N B N B N B N B N B N B N B N B N Sc Rh Rh Rh Sc Rh Rh Rh Sc Rh Rh Rh Sc Rh Rh Rh Sc Rh Rh Rh Sc Rh Rh Rh Sc Rh Rh Rh Sc Rh Rh Rh Sc Rh Rh Rh Sc Rh Rh Rh Sc Rh Rh Rh Sc Rh Rh Rh Sc Rh Rh Rh Sc Rh Rh Rh Sc Rh Rh Rh Sc Rh Rh Rh Sc Rh Rh Rh Sc Rh Rh Rh Sc Rh Rh Rh Sc Rh Rh Rh", "substrate_atoms": 180, "positions_from_the_learned_potential_A": [[-2.49, -7.22, 6.69], [-1.23, -7.95, 6.69], [-1.26, -7.96, 10.02], [-2.51, -7.23, 10.02], [-2.5, -7.22, 13.38], [-1.25, -7.95, 13.38], [-1.25, -7.95, 16.62], [-2.5, -7.22, 16.62], [-2.5, -7.21, 19.96], [-1.25, -7.94, 19.97], [-1.26, -7.89, 23.42], [-2.53, -7.17, 23.33], [-3.74, -5.06, 6.69], [-2.49, -5.78, 6.69], [-2.51, -5.79, 10.02], [-3.76, -5.07, 10.02], [-3.75, -5.06, 13.38], [-2.5, -5.78, 13.38], [-2.5, -5.78, 16.62], [-3.75, -5.06, 16.62], [-3.76, -5.05, 19.93], [-2.5, -5.77, 19.93], [-2.52, -5.73, 23.2], [-3.78, -5.03, 23.1], [-4.99, -2.89, 6.69], [-3.74, -3.61, 6.69], [-3.76, -3.62, 10.02], [-5.01, -2.9, 10.02], [-5.0, -2.89, 13.38], [-3.75, -3.61, 13.38], [-3.75, -3.61, 16.62], [-5.0, -2.89, 16.62], [-5.01, -2.88, 19.96], [-3.76, -3.6, 19.94], [-3.78, -3.62, 23.31], [-5.03, -2.9, 23.39], [-6.24, -0.72, 6.69], [-4.99, -1.44, 6.69], [-5.01, -1.45, 10.02], [-6.27, -0.73, 10.02], [-6.26, -0.72, 13.38], [-5.0, -1.44, 13.38], [-5.0, -1.44, 16.62], [-6.26, -0.72, 16.62], [-6.26, -0.71, 20.0], [-5.01, -1.44, 19.99], [-5.02, -1.43, 23.52], [-6.28, -0.71, 23.49], [0.02, -7.22, 6.69], [1.27, -7.95, 6.69], [1.24, -7.96, 10.02], [-0.01, -7.23, 10.02], [-0.0, -7.22, 13.38], [1.25, -7.95, 13.38], [1.25, -7.95, 16.62], [-0.0, -7.22, 16.62], [-0.0, -7.22, 19.96], [1.25, -7.94, 19.98], [1.22, -7.89, 23.42], [-0.02, -7.19, 23.21], [-1.23, -5.06, 6.69], [0.02, -5.78, 6.69], [-0.01, -5.79, 10.02], [-1.26, -5.07, 10.02], [-1.25, -5.06, 13.38], [-0.0, -5.78, 13.38], [-0.0, -5.78, 16.62], [-1.25, -5.06, 16.62], [-1.25, -5.05, 19.93], [-0.0, -5.77, 19.93], [-0.02, -5.75, 23.08], [-1.27, -5.03, 23.03], [-2.49, -2.89, 6.69], [-1.23, -3.61, 6.69], [-1.26, -3.62, 10.02], [-2.51, -2.9, 10.02], [-2.5, -2.89, 13.38], [-1.25, -3.61, 13.38], [-1.25, -3.61, 16.62], [-2.5, -2.89, 16.62], [-2.5, -2.88, 19.95], [-1.25, -3.6, 19.93], [-1.26, -3.6, 23.23], [-2.52, -2.9, 23.4], [-3.74, -0.72, 6.69], [-2.49, -1.44, 6.69], [-2.51, -1.45, 10.02], [-3.76, -0.73, 10.02], [-3.75, -0.72, 13.38], [-2.5, -1.44, 13.38], [-2.5, -1.44, 16.62], [-3.75, -0.72, 16.62], [-3.76, -0.72, 20.0], [-2.5, -1.44, 19.99], [-2.53, -1.43, 23.53], [-3.78, -0.7, 23.39], [-1.23, -9.39, 6.69], [0.02, -10.11, 6.69], [-0.01, -10.12, 10.02], [-1.26, -9.4, 10.02], [-1.25, -9.39, 13.38], [-0.0, -10.11, 13.38], [-0.0, -10.11, 16.62], [-1.25, -9.39, 16.62], [-1.25, -9.38, 20.0], [-0.0, -10.1, 20.01], [-0.02, -10.1, 23.47], [-1.27, -9.35, 23.45], [-4.99, -7.22, 6.69], [-3.74, -7.95, 6.69], [-3.76, -7.96, 10.02], [2.49, -7.23, 10.02], [2.5, -7.22, 13.38], [-3.75, -7.95, 13.38], [-3.75, -7.95, 16.62], [2.5, -7.22, 16.62], [2.5, -7.21, 19.96], [-3.76, -7.94, 19.98], [-3.78, -7.91, 23.39], [2.48, -7.17, 23.33], [1.27, -5.06, 6.69], [-4.99, -5.78, 6.69], [-5.01, -5.79, 10.02], [1.24, -5.07, 10.02], [1.25, -5.06, 13.38], [-5.0, -5.78, 13.38], [-5.0, -5.78, 16.62], [1.25, -5.06, 16.62], [1.25, -5.05, 19.93], [-5.01, -5.77, 19.93], [-5.03, -5.73, 23.2], [1.22, -5.03, 23.03], [0.02, -2.89, 6.69], [-6.24, -3.61, 6.69], [1.24, -3.62, 10.02], [-0.01, -2.9, 10.02], [-0.0, -2.89, 13.38], [-6.26, -3.61, 13.38], [-6.26, -3.61, 16.62], [-0.0, -2.89, 16.62], [-0.0, -2.88, 19.95], [-6.26, -3.6, 19.93], [1.21, -3.6, 23.23], [-0.03, -2.86, 23.19], [-1.23, -0.72, 6.69], [0.02, -1.44, 6.69], [-0.01, -1.45, 10.02], [-1.26, -0.73, 10.02], [-1.25, -0.72, 13.38], [-0.0, -1.44, 13.38], [-0.0, -1.44, 16.62], [-1.25, -0.72, 16.62], [-1.25, -0.72, 20.0], [-0.0, -1.44, 19.98], [-0.02, -1.44, 23.43], [-1.27, -0.71, 23.49], [1.27, -9.39, 6.69], [2.52, -10.11, 6.69], [2.49, -10.12, 10.02], [1.24, -9.4, 10.02], [1.25, -9.39, 13.38], [2.5, -10.11, 13.38], [2.5, -10.11, 16.62], [1.25, -9.39, 16.62], [1.25, -9.38, 20.0], [2.5, -10.11, 20.01], [2.49, -10.08, 23.54], [1.22, -9.35, 23.45], [-3.74, -9.39, 6.69], [-2.49, -10.11, 6.69], [-2.51, -10.12, 10.02], [-3.76, -9.4, 10.02], [-3.75, -9.39, 13.38], [-2.5, -10.11, 13.38], [-2.5, -10.11, 16.62], [-3.75, -9.39, 16.62], [-3.76, -9.38, 20.0], [-2.5, -10.1, 20.01], [-2.54, -10.08, 23.54], [-3.78, -9.35, 23.39], [-0.02, -2.31, 38.11], [-3.77, -10.44, 38.09], [-5.65, -0.95, 36.78], [-5.65, -3.68, 36.78], [-0.02, -5.02, 35.33], [-0.02, -2.31, 35.4], [-5.66, -3.66, 33.95], [-5.66, -0.97, 33.95], [-0.03, -2.31, 32.56], [-0.03, -5.02, 32.56], [-5.66, -0.96, 31.15], [-5.66, -3.67, 31.15], [-0.02, -5.02, 29.7], [-0.02, -2.32, 29.76], [-5.66, -3.67, 28.31], [-5.66, -0.97, 28.36], [-0.02, -2.33, 26.95], [-0.02, -5.02, 26.78], [-5.72, -0.91, 25.66], [-5.58, -3.63, 25.54], [-3.77, -7.73, 38.11], [-3.77, -5.02, 38.09], [-1.9, -6.36, 36.78], [-1.9, -9.1, 36.78], [-3.78, -10.44, 35.33], [-3.78, -7.73, 35.4], [-1.9, -9.08, 33.95], [-1.9, -6.38, 33.95], [-3.78, -7.73, 32.56], [-3.78, -10.44, 32.56], [-1.9, -6.37, 31.15], [-1.9, -9.08, 31.15], [-3.78, -10.43, 29.75], [-3.78, -7.72, 29.74], [-1.89, -9.07, 28.34], [-1.9, -6.37, 28.31], [-3.78, -7.73, 26.95], [-3.78, -10.4, 26.99], [-1.98, -6.42, 25.52], [-1.81, -9.14, 25.63], [-3.77, -2.31, 38.11], [-0.02, -10.44, 38.09], [-1.9, -0.95, 36.78], [-1.9, -3.68, 36.78], [-3.78, -5.02, 35.33], [-3.78, -2.31, 35.4], [-1.9, -3.66, 33.95], [-1.9, -0.97, 33.95], [-3.78, -2.31, 32.56], [-3.78, -5.02, 32.56], [-1.9, -0.96, 31.15], [-1.9, -3.67, 31.15], [-3.78, -5.02, 29.72], [-3.78, -2.32, 29.75], [-1.89, -3.67, 28.31], [-1.89, -0.97, 28.36], [-3.78, -2.31, 26.98], [-3.78, -5.02, 26.91], [-1.84, -0.91, 25.66], [-1.97, -3.63, 25.54], [-0.02, -7.73, 38.11], [-0.02, -5.02, 38.09], [1.85, -6.36, 36.78], [1.85, -9.1, 36.78], [-0.02, -10.44, 35.33], [-0.02, -7.73, 35.4], [1.85, -9.08, 33.95], [1.85, -6.38, 33.95], [-0.03, -7.73, 32.56], [-0.03, -10.44, 32.56], [1.85, -6.37, 31.15], [1.85, -9.08, 31.15], [-0.02, -10.43, 29.75], [-0.02, -7.72, 29.75], [1.84, -9.07, 28.34], [1.85, -6.37, 28.31], [-0.02, -7.68, 26.96], [-0.02, -10.47, 26.98], [1.93, -6.42, 25.52], [1.76, -9.14, 25.63]], "relaxed_positions_A": [[-2.49, -7.22, 6.69], [-1.23, -7.95, 6.69], [-1.26, -7.96, 10.02], [-2.51, -7.23, 10.02], [-2.5, -7.22, 13.38], [-1.25, -7.95, 13.38], [-1.25, -7.95, 16.62], [-2.5, -7.22, 16.62], [-2.51, -7.21, 19.94], [-1.26, -7.93, 19.95], [-1.26, -7.91, 23.34], [-2.53, -7.19, 23.27], [-3.74, -5.06, 6.69], [-2.49, -5.78, 6.69], [-2.51, -5.79, 10.02], [-3.76, -5.07, 10.02], [-3.75, -5.06, 13.38], [-2.5, -5.78, 13.38], [-2.5, -5.78, 16.62], [-3.75, -5.06, 16.62], [-3.76, -5.04, 19.91], [-2.51, -5.77, 19.91], [-2.52, -5.74, 23.14], [-3.78, -5.04, 23.06], [-4.99, -2.89, 6.69], [-3.74, -3.61, 6.69], [-3.76, -3.62, 10.02], [-5.01, -2.9, 10.02], [-5.0, -2.89, 13.38], [-3.75, -3.61, 13.38], [-3.75, -3.61, 16.62], [-5.0, -2.89, 16.62], [-5.01, -2.88, 19.94], [-3.76, -3.6, 19.93], [-3.78, -3.62, 23.25], [-5.03, -2.9, 23.33], [-6.24, -0.72, 6.69], [-4.99, -1.44, 6.69], [-5.01, -1.45, 10.02], [-6.27, -0.73, 10.02], [-6.26, -0.72, 13.38], [-5.0, -1.44, 13.38], [-5.0, -1.44, 16.62], [-6.26, -0.72, 16.62], [-6.26, -0.71, 19.98], [-5.01, -1.43, 19.98], [-5.02, -1.44, 23.46], [-6.28, -0.71, 23.42], [0.02, -7.22, 6.69], [1.27, -7.95, 6.69], [1.24, -7.96, 10.02], [-0.01, -7.23, 10.02], [0.0, -7.22, 13.38], [1.25, -7.95, 13.38], [1.25, -7.95, 16.62], [0.0, -7.22, 16.62], [-0.01, -7.21, 19.94], [1.24, -7.93, 19.96], [1.22, -7.91, 23.34], [-0.02, -7.2, 23.15], [-1.23, -5.06, 6.69], [0.02, -5.78, 6.69], [-0.01, -5.79, 10.02], [-1.26, -5.07, 10.02], [-1.25, -5.06, 13.38], [0.0, -5.78, 13.38], [0.0, -5.78, 16.62], [-1.25, -5.06, 16.62], [-1.26, -5.04, 19.91], [-0.01, -5.77, 19.9], [-0.02, -5.76, 23.03], [-1.27, -5.04, 22.99], [-2.49, -2.89, 6.69], [-1.23, -3.61, 6.69], [-1.26, -3.62, 10.02], [-2.51, -2.9, 10.02], [-2.5, -2.89, 13.38], [-1.25, -3.61, 13.38], [-1.25, -3.61, 16.62], [-2.5, -2.89, 16.62], [-2.51, -2.88, 19.94], [-1.26, -3.6, 19.92], [-1.26, -3.61, 23.16], [-2.52, -2.9, 23.32], [-3.74, -0.72, 6.69], [-2.49, -1.44, 6.69], [-2.51, -1.45, 10.02], [-3.76, -0.73, 10.02], [-3.75, -0.72, 13.38], [-2.5, -1.44, 13.38], [-2.5, -1.44, 16.62], [-3.75, -0.72, 16.62], [-3.76, -0.71, 19.99], [-2.51, -1.43, 19.98], [-2.53, -1.44, 23.45], [-3.78, -0.71, 23.35], [-1.23, -9.39, 6.69], [0.02, -10.11, 6.69], [-0.01, -10.12, 10.02], [-1.26, -9.4, 10.02], [-1.25, -9.39, 13.38], [0.0, -10.11, 13.38], [0.0, -10.11, 16.62], [-1.25, -9.39, 16.62], [-1.26, -9.38, 19.99], [-0.01, -10.1, 20.0], [-0.02, -10.11, 23.4], [-1.27, -9.36, 23.4], [-4.99, -7.22, 6.69], [-3.74, -7.95, 6.69], [-3.76, -7.96, 10.02], [2.49, -7.23, 10.02], [2.5, -7.22, 13.38], [-3.75, -7.95, 13.38], [-3.75, -7.95, 16.62], [2.5, -7.22, 16.62], [2.5, -7.21, 19.94], [-3.76, -7.93, 19.96], [-3.78, -7.92, 23.32], [2.48, -7.19, 23.27], [1.27, -5.06, 6.69], [-4.99, -5.78, 6.69], [-5.01, -5.79, 10.02], [1.24, -5.07, 10.02], [1.25, -5.06, 13.38], [-5.0, -5.78, 13.38], [-5.0, -5.78, 16.62], [1.25, -5.06, 16.62], [1.24, -5.04, 19.91], [-5.01, -5.77, 19.91], [-5.03, -5.74, 23.14], [1.22, -5.04, 22.99], [0.02, -2.89, 6.69], [-6.24, -3.61, 6.69], [1.24, -3.62, 10.02], [-0.01, -2.9, 10.02], [0.0, -2.89, 13.38], [-6.26, -3.61, 13.38], [-6.26, -3.61, 16.62], [0.0, -2.89, 16.62], [-0.01, -2.88, 19.94], [-6.26, -3.6, 19.92], [1.21, -3.61, 23.16], [-0.02, -2.87, 23.13], [-1.23, -0.72, 6.69], [0.02, -1.44, 6.69], [-0.01, -1.45, 10.02], [-1.26, -0.73, 10.02], [-1.25, -0.72, 13.38], [0.0, -1.44, 13.38], [0.0, -1.44, 16.62], [-1.25, -0.72, 16.62], [-1.26, -0.71, 19.98], [-0.01, -1.43, 19.97], [-0.02, -1.45, 23.36], [-1.27, -0.71, 23.42], [1.27, -9.39, 6.69], [2.52, -10.11, 6.69], [2.49, -10.12, 10.02], [1.24, -9.4, 10.02], [1.25, -9.39, 13.38], [2.5, -10.11, 13.38], [2.5, -10.11, 16.62], [1.25, -9.39, 16.62], [1.24, -9.38, 19.99], [2.5, -10.1, 20.0], [2.49, -10.09, 23.47], [1.23, -9.36, 23.39], [-3.74, -9.39, 6.69], [-2.49, -10.11, 6.69], [-2.51, -10.12, 10.02], [-3.76, -9.4, 10.02], [-3.75, -9.39, 13.38], [-2.5, -10.11, 13.38], [-2.5, -10.11, 16.62], [-3.75, -9.39, 16.62], [-3.76, -9.38, 19.99], [-2.51, -10.1, 20.0], [-2.53, -10.09, 23.48], [-3.78, -9.36, 23.34], [-0.02, -2.31, 38.1], [-3.77, -10.44, 38.08], [-5.65, -0.94, 36.77], [-5.65, -3.68, 36.77], [-0.02, -5.02, 35.32], [-0.02, -2.31, 35.4], [-5.65, -3.66, 33.94], [-5.65, -0.96, 33.94], [-0.02, -2.31, 32.55], [-0.02, -5.02, 32.55], [-5.65, -0.96, 31.14], [-5.65, -3.66, 31.14], [-0.02, -5.02, 29.68], [-0.02, -2.31, 29.76], [-5.67, -3.66, 28.3], [-5.66, -0.98, 28.34], [-0.02, -2.33, 26.9], [-0.02, -5.02, 26.8], [-5.7, -0.9, 25.65], [-5.56, -3.62, 25.56], [-3.77, -7.73, 38.1], [-3.77, -5.02, 38.08], [-1.9, -6.36, 36.77], [-1.9, -9.1, 36.77], [-3.77, -10.43, 35.32], [-3.77, -7.73, 35.4], [-1.9, -9.08, 33.94], [-1.9, -6.38, 33.94], [-3.78, -7.73, 32.55], [-3.78, -10.44, 32.55], [-1.9, -6.37, 31.14], [-1.9, -9.08, 31.14], [-3.78, -10.43, 29.72], [-3.77, -7.71, 29.75], [-1.89, -9.06, 28.33], [-1.89, -6.38, 28.3], [-3.78, -7.72, 26.95], [-3.78, -10.41, 26.98], [-1.97, -6.41, 25.55], [-1.84, -9.13, 25.64], [-3.77, -2.31, 38.1], [-0.02, -10.44, 38.08], [-1.9, -0.94, 36.77], [-1.9, -3.68, 36.77], [-3.77, -5.02, 35.32], [-3.77, -2.31, 35.4], [-1.9, -3.66, 33.94], [-1.9, -0.96, 33.94], [-3.77, -2.31, 32.55], [-3.78, -5.02, 32.55], [-1.9, -0.96, 31.14], [-1.9, -3.66, 31.14], [-3.78, -5.02, 29.69], [-3.78, -2.32, 29.76], [-1.88, -3.66, 28.31], [-1.89, -0.98, 28.34], [-3.77, -2.32, 26.98], [-3.78, -5.02, 26.91], [-1.86, -0.9, 25.65], [-1.97, -3.63, 25.56], [-0.02, -7.73, 38.1], [-0.02, -5.02, 38.08], [1.86, -6.36, 36.77], [1.86, -9.1, 36.77], [-0.02, -10.43, 35.32], [-0.02, -7.73, 35.4], [1.86, -9.08, 33.94], [1.85, -6.38, 33.94], [-0.02, -7.73, 32.55], [-0.02, -10.44, 32.55], [1.86, -6.37, 31.14], [1.86, -9.08, 31.14], [-0.02, -10.44, 29.72], [-0.02, -7.72, 29.76], [1.85, -9.06, 28.33], [1.84, -6.38, 28.31], [-0.02, -7.7, 26.93], [-0.02, -10.45, 26.97], [1.91, -6.41, 25.55], [1.8, -9.13, 25.64]], "largest_force_eV_per_A": 0.024}, "run_times": ["structure search with the learned potential PET-MAD and D3 (260 atoms): 1,105 s on 16 vCPUs (AMD EPYC).", "r²SCAN+rVV10 potentials and edges of a bulk crystal in our DFT code (4 atoms): 3 s on 16 vCPUs (AMD EPYC).", "HSE06 band edges of a bulk crystal in our DFT code (4 atoms): 4 s on 16 vCPUs (AMD EPYC).", "r²SCAN+rVV10 relaxation of a slab in our DFT code, 5 runs (80 to 260 atoms): 48 to 904 s each on 16 vCPUs (AMD EPYC, Intel Xeon).", "r²SCAN+rVV10 single point of a slab in our DFT code, 2 runs (260 atoms): 339 to 396 s each on 60 vCPUs (Intel Xeon).", "r²SCAN+rVV10 single point of a slab in our DFT code, 3 runs (80 to 180 atoms): 174 to 529 s each on 16 vCPUs (AMD EPYC, Intel Xeon)."]}